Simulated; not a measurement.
{"formula": "Ti2Rh5Pt", "space_group": "Pbam", "property": "plasma frequency and Fermi velocity", "method": {"name": "r²SCAN", "program": "The DFT code and BoltzTraP2 26.3.1", "known_error": "In our tests on 28 metals, its plasma frequencies missed the measured ones by 13% in the median and were mostly too high, most of all in the magnets Fe and FeSn, at 1.7 and 2.6 times the measured."}, "notes": ["BoltzTraP2 interpolated the bands from 15444 irreducible k-points. The sums over the Fermi surface are at 300 K, without spin–orbit coupling. The plasma frequency is Drude's, unscreened. All electrons are taken to have one mean free path λ, which isn't calculated. Correlations that make electrons heavier are left out."], "structure": {"cell": {"a": 5.417, "b": 10.837, "c": 3.842}, "sites": [["Ti", "4g", 0.2434, 0.1278, 0], ["Rh", "2b", 0, 0, 0.5], ["Rh", "4g", 0.2503, 0.3739, 0], ["Rh", "4h", 0.0016, 0.7509, 0.5], ["Pt", "2d", 0, 0.5, 0.5]], "relaxed_in": "r²SCAN", "starting_structure": "a guess, made by putting other elements into another crystal's structure, and relaxing or resizing it with learned potentials"}, "values": {"plasma_frequency_eV": 5.37, "rms_fermi_velocity_1e5_m_per_s": 5.08, "resistivity_times_mean_free_path_1e-16_ohm_m2": 9.23, "lowest_plasma_frequency_eV": 5.1, "highest_plasma_frequency_eV": 5.55, "resistivity_times_mean_free_path_along_best_axis_1e-16_ohm_m2": 8.78, "resistivity_times_mean_free_path_along_worst_axis_1e-16_ohm_m2": 10.3}, "ground_state": {"method": "r²SCAN", "program": "dft", "energy_above_hull_meV_per_atom": 0, "magnetic_order": "none"}, "notes_on_the_results": {"notes": ["The plasma frequency is 5.55 eV along a, 5.44 along c and 5.10 along b, with a root mean square of 5.37. On their own k-mesh, these sums have 0.60 states per eV and atom at the Fermi level.", "The resistivity times λ is 8.78 × 10⁻¹⁶ Ω m² along c, 8.79 along a and 10.3 along b, with a harmonic mean of 9.23."]}, "run_times": {"this_property": ["r²SCAN single point with band energies, 52 runs (16 atoms, 210 k-points): from 19 s (bands at 70 k-points) to 2.4 min (bands at 644 k-points) on 16 vCPUs, summing to 50 min.", "BoltzTraP2, band interpolation and Boltzmann transport, 5 runs (16 atoms): from 4 s (14 bands, 70 irreducible k-points) to 48 s (16 bands, 2,736 irreducible k-points) on 4 vCPUs (Intel Xeon), summing to 80 s.", "BoltzTraP2, band interpolation and Boltzmann transport, 2 runs (16 atoms, 16 bands): 3.5 min (7,407 irreducible k-points) and 17 min (15,444 irreducible k-points) on 32 vCPUs.", "Together these used 24 vCPU-hours."]}}